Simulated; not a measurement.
{"formula": "Y2GeMoO8", "space_group": "I-4", "property": "effective masses", "method": {"name": "r²SCAN without spin–orbit coupling or phonons, as the bare bands' conductivity masses, averaged over each edge's carriers at 300 K", "program": "The DFT code and BoltzTraP2 26.3.1"}, "notes": ["A carrier's mass is the harmonic mean over directions.", "The distance to the next band is the least at one k-point, among the states within 0.1 eV of the edge.", "Values are capped at 50 mₑ. A heavier mass is only rough, and the interpolation's noise can make it far too light.", "Coordinates of k are in the reciprocal axes of the conventional cell.", "The remaining notes are on the crystal's structure and ground state.", "The gap in r²SCAN is typically 20 to 30% too narrow, by our tests."], "caution": "Some of these results are doubtful; see the notes after them.", "values": {"electron_mass_mₑ": 3.7, "electron_masses_by_direction_mₑ": {"in the ab plane": 2.5, "along c": "over 50"}, "electron_density_of_states_mass_mₑ": 6.4, "effective_density_of_conduction_states_at_300_K_per_cm3": 4.1e+20, "conduction_bottom_at": "zone-boundary point k = (0.5, 0.5, 0)", "distance_to_the_next_conduction_band_eV": 0.6, "hole_mass_mₑ": 5.4, "hole_masses_by_direction_mₑ": {"in the ab plane": 4.2, "along c": 13}, "hole_density_of_states_mass_mₑ": 15, "effective_density_of_valence_states_at_300_K_per_cm3": 1.5e+21, "valence_top_at": "near k = (0.09, 0.53, 0.02)", "distance_to_the_next_valence_band_eV": 0.0}, "structure": {"cell": {"a": 5.093, "c": 11.037}, "sites": [["Y", "2a", 0, 0, 0], ["Y", "2c", 0, 0.5, 0.25], ["Ge", "2b", 0, 0, 0.5], ["Mo", "2d", 0, 0.5, 0.75], ["O", "8g", 0.1559, 0.2418, 0.8318], ["O", "8g", 0.1671, 0.7575, 0.4134]], "relaxed_in": "r²SCAN", "starting_structure": "a guess, made by putting other elements into another crystal's structure, and relaxing or resizing it with learned potentials"}, "ground_state": {"method": "r²SCAN", "program": "dft", "energy_above_hull_meV_per_atom": 0, "magnetic_order": "none"}, "notes_on_the_results": {"notes": ["Electrons, whose edge lies at the zone-boundary point k = (0.5, 0.5, 0): 2.48 mₑ in the ab plane and 110 along c, with a harmonic mean of 3.68. Their density-of-states mass, with all bands and valleys, is 6.41 mₑ. At the edge's own wavevector, the next band lies 0.88 eV higher. Among the states within 0.1 eV of the edge, that vertical distance falls to about 0.60 eV."], "on_the_method": {"known_error": "We have no test on bands as narrow as its electrons' and holes', whose masses depend strongly on the functional, and whose real carriers often hop as small polarons."}}, "run_times": {"this_property": ["r²SCAN single point with band energies, 2 runs (12 atoms, 75 k-points): 9 s (bands at 1 k-point) and 14 s (bands at 67 k-points) on 4 vCPUs (AMD EPYC).", "r²SCAN single point with band energies, 4 runs (12 atoms, 75 k-points): from 9 s (bands at 162 k-points) to 23 s (bands at 288 k-points) on 16 vCPUs (AMD EPYC), summing to 62 s.", "BoltzTraP2, band interpolation and Boltzmann transport (12 atoms, 5 bands, 477 irreducible k-points): 6 s on 4 vCPUs (Intel Xeon).", "Together these used 18 vCPU-minutes."]}}